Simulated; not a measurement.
{"formula": "LiLuF4", "space_group": "I4_1/a", "property": "the elastic constants, and the bulk, shear and Young's moduli", "method": {"name": "small strains, starting from the crystal as relaxed in revPBE", "program": "our DFT code", "run_in": "revPBE", "as_run": ["Our DFT code strained the relaxed crystal, in revPBE."], "in_general": "The cell is strained slightly along each independent direction, its atoms are relaxed, and the elastic constants are read from the stresses, in the ground state's own method and magnetic order. The moduli are Hill's means for a dense polycrystal at 0 K. They say how a perfect crystal gives at first, and nothing of when it yields or breaks. Our DFT code, VASP or ABINIT gives the forces and stresses, and our own scripts fit the constants to them. Outside our DFT code they also relax the atoms, and they correct VASP's stress for its cutoff."}, "notes": ["Our DFT code strained the relaxed crystal, in revPBE."], "values": {"bulk_modulus_in_GPa": 73, "shear_modulus_in_GPa": 32, "Young's_modulus_in_GPa": 85}, "structure": {"origin_choice": 2, "cell": {"a": 5.261, "c": 10.772}, "sites": [["Li", "4a", 0, 0.25, 0.125], ["Lu", "4b", 0, 0.25, 0.625], ["F", "16f", 0.17, 0.0362, 0.7948]], "relaxed_in": "revPBE", "starting_structure": "a guess, made by putting other elements into another crystal's structure, and relaxing or resizing it with learned potentials"}, "notes_on_the_results": {"notes": ["Elastic constants in GPa (atoms relaxed under strains of about 1%, x along a and y in the plane of a and b): C₁₁ = 117, C₁₂ = 43.4, C₁₃ = 50.3, C₃₃ = 138, C₄₄ = 34.4, C₆₆ = 23.4, C₁₆ = 9.1.", "A polycrystal, by Hill's mean: bulk modulus 73.0 GPa, shear modulus 32.3 GPa, Young's modulus 84.5 GPa, Poisson's ratio 0.31."]}, "run_times": {"this_calculation": ["Our DFT code, revPBE relaxation in a fixed cell for the elastic constants, 3 runs (12 atoms, 128 k-points): from 9 s (1 step) to 22 s (4 steps) on 4 vCPUs, summing to 53 s.", "Our DFT code, revPBE relaxation in a fixed cell for the elastic constants, 2 runs (12 atoms, 128 k-points, 4 steps): 17 to 31 s each on 16 vCPUs (Intel Xeon).", "Together these used 16 vCPU-minutes."]}}